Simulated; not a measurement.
{"property": "nucleation of a metal on a surface: a small cluster, flat against heaped", "metal": "Zn", "atoms": 2, "substrate": "bare Si(100), with buckled dimers (p(2×2))", "series": ["Zn clusters on bare Si(100), with buckled dimers (p(2×2)), by the number of atoms", "Clusters of 2 atoms on bare Si(100), with buckled dimers (p(2×2)), by the metal", "Clusters of 2 Zn atoms, by the substrate"], "slab": "The slab was cut from the bulk crystal, with 7 atomic layers and an H-capped back. The lowest 2 layers and their H are held. Its cell has 72 atoms. The p(2×2) buckling stands in for the real face's closely related c(4×2).", "method": "Plane-wave PAW DFT, with a dipole correction, a 2×2 k-mesh shifted off Γ and 0.03 eV of Gaussian smearing, from which the energies are extrapolated to none. r²SCAN+rVV10 (cutoff 510 eV) chose the structures. PBEsol (510 eV) and rev-vdW-DF2 (510 eV) relaxed those again wherever they give a value, with no wider search. All are on r²SCAN+rVV10's lattice. HSE06+D3(BJ) (510 eV) gives single points on r²SCAN+rVV10's structures. In the DFT code each final energy had a search for lower electronic states with collinear spins, which doesn't try every magnetic order. There is no spin–orbit, zero-point or thermal term, and no vibrations were calculated. The free atom is in each method's lowest state, which needn't be the real atom's.", "search": "The learned potentials PET-MAD-S v1.6.0 and PET-OMat-S v1.0.0 (with D3) and a third one relaxed 350 random, grown and altered starts, and any that split or came within 4.3 Å of its periodic image was dropped. r²SCAN+rVV10 at 450 eV on a 1×1 k-mesh shifted off Γ began to relax 12 of their low structures, and went on with 5, of which 3 had the full settings. A potential also chose some of the relaxations' steps, but every structure here ends on DFT's own forces (at most 0.06 eV/Å, or 0.08 in the other relaxed methods).", "definitions": "A cluster is heaped if an atom sits on top of others, or stands over 1.2 Å above one and clearly further from the slab, so an upright one counts. Any other is called flat, and can be tilted, puckered or even three-dimensional. Either may be a saddle. One under which a bond of the slab has parted counts apart, as reacted. Reactions, alloying and defects weren't searched for. But for their difference, the energies are of the lower of flat and heaped, and a positive binding is a gain.", "known_errors": "This method missed our own marks against measurements. In r²SCAN+rVV10, dimers' binding on metals had a median error of 47% (0.09 eV; always guessing the measured median gives 34%), too strong in 6 of 14, with the right sign in 10 of 11 changes over 0.1 eV. Lone atoms' binding, nearly all on metals, had a median error of 26% (0.53 eV; always guessing the measured median gives 15%), too strong in 21 of 26, with the right sign in 48 of 62 changes over 0.1 eV. Whether the flat cluster of six is the lower gave the observed wetting in 50 of 59 pairs, and wrongly said 'wets' in 9 and 'does not wet' in 0, while guessing that metals alone are wetted gets 50. No nitride, silica or passivated face was among these. A search of twice the effort from another seed, on 25 random pairs of this sort, ended over 0.1 eV lower for 8 of 129 structures and as much higher for 1 (by at most 1.2 eV, or 11% of that one's binding against free atoms). It found 6 forms that the first hadn't, and missed 3. With a denser mesh (and a metal one layer thicker) or a wider sheet, the binding per atom of 12 clusters of four against free atoms moved by at most 0.09 eV (2%). Heaped less flat moved by at most 0.11 eV (10% of its mean size), but for one case whose new search missed the lowest heap, by 2.0 eV.", "doubts": ["Some of these results are doubtful; see the notes after them."], "energies_eV": {"binding per atom, against lone adatoms": {"r²SCAN+rVV10": 0.2, "PBEsol": 0.08, "rev-vdW-DF2": 0.01, "HSE06+D3(BJ)": 0.16}, "binding of the last atom, against a lone adatom": {"r²SCAN+rVV10": 0.39, "PBEsol": 0.17, "rev-vdW-DF2": 0.02, "HSE06+D3(BJ)": 0.32}, "energy per atom over the bulk metal": {"r²SCAN+rVV10": -0.02, "PBEsol": 0.11, "rev-vdW-DF2": 0.02}, "binding per atom, against free atoms": {"r²SCAN+rVV10": 1.7, "PBEsol": 1.47, "rev-vdW-DF2": 1.08, "HSE06+D3(BJ)": 1.47}}, "agreement_on_the_sign": {"binding per atom, against lone adatoms": "too close to tell, as a value is within 0.04 eV of zero"}, "forms_not_found": {"heaped": "Of the heaped structures that r²SCAN+rVV10 followed, 3 became flat and 1 fell apart."}, "structures_in_r²SCAN+rVV10": {"surface_cell_ang": [[10.87, 0.0], [0.0, 10.87]], "flat": {"shape": "a line", "raised_atoms": 0, "distances_between_neighbours_ang": [2.41], "each_atom's_nearest_in_the_slab_ang": ["Si 2.43, Si 2.65, Si 2.78", "Si 2.43, Si 2.65, Si 2.78"], "heights_over_the_clean_slab's_highest_atom_but_H_ang": [1.01, 1.01], "largest_move_of_a_slab_atom_but_H_ang": 0.67, "bader_charge_e": 0.44, "atoms'_Hirshfeld_moments_muB": [0.0, 0.0], "moment_of_the_cell_muB": 0.0, "highest_filled_and_lowest_empty_level_on_the_mesh_from_the_vacuum_eV": [-4.79, -4.34], "binding_within_the_cluster_lifted_off_and_frozen_eV": -0.12, "binding_of_that_frozen_cluster_to_the_slab_eV": 3.53, "distance_to_its_periodic_image_ang": 9.0, "atoms_from_its_middle_ang": ["Zn -0.69 0.99 0.00", "Zn 0.69 -0.99 0.00"], "nearest_slab_atoms_ang": ["Si -0.52 3.11 -1.18", "Si 0.51 -3.11 -1.18", "Si 3.03 -0.50 -1.12", "Si -3.04 0.50 -1.12", "Si 1.44 -1.47 -2.63", "Si -1.45 1.47 -2.63"]}}, "states_in_HSE06+D3(BJ)": {"flat": {"moment_of_the_cell_muB": 0.0, "highest_filled_and_lowest_empty_level_on_the_mesh_from_the_vacuum_eV": [-4.85, -4.13]}, "clean slab": {"band_edges_from_the_vacuum_on_a_2x2_mesh_through_Gamma_eV": [-5.52, -4.79]}}, "lone_adatom": {"binding_against_the_free_atom_eV": {"r²SCAN+rVV10": 1.51, "PBEsol": 1.39, "rev-vdW-DF2": 1.07, "HSE06+D3(BJ)": 1.31}, "in_r²SCAN+rVV10": {"each_atom's_nearest_in_the_slab_ang": ["Si 2.38, Si 2.44"], "heights_over_the_clean_slab's_highest_atom_but_H_ang": [1.2], "largest_move_of_a_slab_atom_but_H_ang": 0.47, "bader_charge_e": 0.23, "atoms'_Hirshfeld_moments_muB": [0.0], "moment_of_the_cell_muB": 0.0, "highest_filled_and_lowest_empty_level_on_the_mesh_from_the_vacuum_eV": [-4.99, -4.51]}}, "free_atom's_unpaired_electrons": {"r²SCAN+rVV10": 0.0, "PBEsol": 0.0, "rev-vdW-DF2": 0.0, "HSE06+D3(BJ)": 0.0}, "bulk_metal_cohesive_energy_eV": {"r²SCAN+rVV10": 1.69, "PBEsol": 1.58, "rev-vdW-DF2": 1.1}, "clean_slab_in_r²SCAN+rVV10": {"band_edges_from_the_vacuum_on_a_2x2_mesh_through_Gamma_eV": [-5.36, -4.98]}, "notes_on_the_results": {"doubts": ["The program questioned the state or energy of the lone adatom in HSE06+D3(BJ) (dispersion_reference_change), the flat cluster in HSE06+D3(BJ) (dispersion_reference_change) and the clean slab in HSE06+D3(BJ) (dispersion_reference_change)."]}, "run_times": ["relaxations with a learned potential, and not DFT, 5 runs (73 to 74 atoms): 1 to 10 s each on one shared H100.", "search for a cluster's structures on the learned potential PET-MAD-S v1.6.0, 2 runs (73 to 74 atoms): 129 to 333 s each on 8 vCPUs (Intel Xeon).", "search for a cluster's structures on the learned potential PET-OMat-S v1.0.0, 2 runs (73 to 74 atoms): 76 to 284 s each on 8 vCPUs (AMD EPYC, Intel Xeon).", "r²SCAN+rVV10 points of a first look at a cluster, in the DFT code, 9 runs (73 to 74 atoms): 9 to 12 s each on one H100.", "r²SCAN+rVV10 points of a first look at a cluster (first steps chosen on PET-MAD-S v1.6.0, corrected to them), in the DFT code, 3 runs (73 to 74 atoms): 16 to 19 s each on one H100.", "r²SCAN+rVV10 points of a first look at a cluster (first steps chosen on PET-OMat-S v1.0.0, corrected to them), in the DFT code, 8 runs (73 to 74 atoms): 14 to 19 s each on one H100.", "r²SCAN+rVV10 points that relax a cluster (first steps chosen on PET-MAD-S v1.6.0, corrected to them), in the DFT code (74 atoms): 19 s on one H100.", "r²SCAN+rVV10 points that relax a cluster, in the DFT code, 3 runs (73 to 74 atoms): 8 to 11 s each on one H100.", "r²SCAN+rVV10 points that relax a cluster (first steps chosen on PET-OMat-S v1.0.0, corrected to them), in the DFT code, 3 runs (74 atoms): 20 to 34 s each on one H100.", "r²SCAN+rVV10 points that relax a cluster, with the search for lower states (first steps chosen on PET-MAD-S v1.6.0, corrected to them), in the DFT code (74 atoms): 29 s on one H100.", "r²SCAN+rVV10 points that relax a cluster, with the search for lower states, in the DFT code, 2 runs (73 to 74 atoms): 19 to 23 s each on one H100.", "r²SCAN+rVV10 points that relax a cluster, with the search for lower states (first steps chosen on PET-OMat-S v1.0.0, corrected to them), in the DFT code (74 atoms): 34 s on one H100.", "PBEsol points that relax a cluster, with the search for lower states, in the DFT code, 2 runs (73 to 74 atoms): 13 to 19 s each on one H100.", "rev-vdW-DF2 points that relax a cluster, with the search for lower states, in the DFT code, 2 runs (73 to 74 atoms): 16 s each on one H100.", "HSE06+D3(BJ) single point of a cluster on its slab, with the search for lower states, in the DFT code, 2 runs (73 to 74 atoms): 26 to 28 s each on one H100.", "r²SCAN+rVV10 single points of a cluster lifted off its slab, with the search for lower states, in the DFT code (2 atoms): 9 s on one H100.", "r²SCAN+rVV10 relaxation of a clean slab (72 atoms): 71 s on 16 vCPUs (AMD EPYC).", "test of whether clusters break a slab's bonds, on the learned potential PET-MAD-S v1.6.0 (76 atoms): 134 s on 4 vCPUs (Intel Xeon).", "test of whether clusters break a slab's bonds, on the learned potential PET-OMat-S v1.0.0 (76 atoms): 82 s on 4 vCPUs (Intel Xeon).", "drawing of a cluster's random starts, 14 runs (73 to 78 atoms): 2 to 4 s each on 4 vCPUs (AMD EPYC, Intel Xeon).", "PBEsol relaxation of a clean slab, 2 runs (72 atoms): 16 to 53 s each on 16 vCPUs (AMD EPYC).", "rev-vdW-DF2 relaxation of a clean slab, 2 runs (72 atoms): 32 to 65 s each on 16 vCPUs (AMD EPYC).", "r²SCAN+rVV10 single point of a clean slab, with the search for lower states, in the DFT code (72 atoms): 67 s on 16 vCPUs (AMD EPYC).", "r²SCAN+rVV10 states of a free atom in the DFT code (1 atoms): 29 s on 8 vCPUs (AMD EPYC).", "r²SCAN+rVV10 relaxation of a bulk metal in the DFT code (2 atoms): 12 s on 8 vCPUs (AMD EPYC).", "r²SCAN+rVV10 single point of a clean slab, for its band edges, in the DFT code (72 atoms): 10 s on one H200.", "PBEsol single point of a clean slab, with the search for lower states, in the DFT code (72 atoms): 50 s on 16 vCPUs (AMD EPYC).", "PBEsol states of a free atom in the DFT code (1 atoms): 13 s on 8 vCPUs (AMD EPYC).", "PBEsol relaxation of a bulk metal in the DFT code (2 atoms): 9 s on 8 vCPUs (AMD EPYC).", "rev-vdW-DF2 single point of a clean slab, with the search for lower states, in the DFT code (72 atoms): 58 s on 16 vCPUs (AMD EPYC).", "rev-vdW-DF2 states of a free atom in the DFT code (1 atoms): 20 s on 8 vCPUs (AMD EPYC).", "rev-vdW-DF2 relaxation of a bulk metal in the DFT code (2 atoms): 12 s on 8 vCPUs (AMD EPYC).", "HSE06+D3(BJ) single point of a clean slab, with the search for lower states, in the DFT code (72 atoms): 29 s on one H100.", "HSE06+D3(BJ) states of a free atom in the DFT code (1 atoms): 50 s on 8 vCPUs (AMD EPYC).", "HSE06+D3(BJ) single point of a clean slab, for its band edges, in the DFT code (72 atoms): 12 s on one H200."]}